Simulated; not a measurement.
{"formula": "Ca5Sn3F", "space_group": "I4/mcm", "property": "magnetic ground state among collinear orders", "method": {"name": "r²SCAN", "program": "dft", "known_error": "On metals with no moment on V to Ni or in an f shell in our tests, it told rightly whether a magnet has a net moment or is an antiferromagnet in 4 of 7, gave moments to 7 of 18 that have no magnetic order, and made weak magnets' moments several times too large. Its competing phases and elements may have used any of our builds. Put on one zero, their energies agreed within 0.13 meV per atom in nine of ten, but about one magnetic run in fifty ended in another state."}, "notes": ["The moments are spins alone, and a site's is that within a sphere whose radius is about 0.4 of its atom's shortest bond.", "A label such as Ca1 counts that element's sites, in the structure's order.", "The values with spin–orbit coupling rest on a further run, with no atom moved and the spins started along c. All the others leave it out."], "caution": "Some of these results are doubtful; see the notes after them.", "structure": {"cell": {"a": 8.153, "c": 15.006}, "sites": [["Ca", "4c", 0, 0, 0], ["Ca", "16l", 0.1597, 0.6597, 0.1523], ["Sn", "4a", 0, 0, 0.25], ["Sn", "8h", 0.3734, 0.8734, 0], ["F", "4b", 0, 0.5, 0.25]], "relaxed_in": "r²SCAN", "starting_structure": "a guess, made by putting other elements into another crystal's structure, and relaxing or resizing it with learned potentials"}, "values": {"magnetic_order": "ferromagnetic", "kind_of_order_is_decided_in_this_method": false, "net_moment_μB_per_formula_unit": 0.65, "magnetisation_T": 0.03, "site_moments_μB": {"Ca1": 0.06, "Sn1": 0.07, "Sn2": 0.06}, "spin_polarisation_at_fermi_level_percent": -23, "with_spin_orbit": {"net_spin_moment_μB_per_formula_unit": 0.57}, "without_it_on_the_same_k_points": {"net_spin_moment_μB_per_formula_unit": 0.71}, "list_of_orders": [{"order": "parallel spins", "energy_meV_per_magnetic_atom": 0}, {"order": "no moments", "energy_meV_per_magnetic_atom": 2.5}]}, "ground_state": {"method": "r²SCAN", "program": "dft", "energy_above_hull_meV_per_atom": 0}, "notes_on_the_results": {"notes": ["By their coarse meshes of k-points, the list's energies can be several meV off.", "The polarisation is averaged over about 0.1 eV, and is negative since it favours the minority spin.", "The magnetic order is undecided, since the lowest states are too close to rank with confidence. One of them has no moments, and the values are for another. DFT often gives a metal weak moments that the real one lacks, so this one's may not be real.", "This is the lowest state found from seven collinear starts. The list's distances and energies, per magnetic atom, are from rougher runs with fewer k-points, on the structure relaxed from parallel spins. With the full k-points, and relaxed only where that promised a gain, the best other state lies 1.9 meV per magnetic atom higher. The atoms that count as magnetic here are 1/5 of the Ca and all of the Sn.", "It isn't a half-metal: the majority spin has a gap of 0.89 eV, but the Fermi level lies 0.18 eV below it."]}}